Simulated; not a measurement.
{"material": "amorphous Si₄₉Al₂₇Sc₁₅Ti₉ oxide", "family": "silicate, aluminate and oxynitride glasses", "design": {"Al": 27, "Mg": 0, "Sr": 0, "La": 0, "Y": 0, "Sc": 15, "Ta": 0, "Ti": 9, "nitrogen": 0}, "nominal_atomic_percent": {"Si": 17.56, "Al": 9.68, "Sc": 5.38, "Ti": 3.23, "O": 64.16}, "method": "One small cell of this glass, which a learned potential quenched from the melt. r²SCAN in the DFT code relaxed the atoms without spin, in a cell whose volume the potential had set, and HSE06 was run on the result. A gap lies between a cell's highest filled and lowest empty levels at Γ, so tail and defect states count. The formation energy is from the elements' crystals and O₂ and N₂ molecules, with no correction. The quench is many orders of magnitude faster than any real melt's, and the glass has no hydrogen or pores, so a deposited film may be denser or lighter. This composition may crystallise or unmix when it is really melted.", "check_against_measurements": "None of these values has been checked against measurements.", "atoms_in_the_cell": {"Al": 8, "O": 52, "Sc": 4, "Si": 14, "Ti": 3}, "shows_crystalline_order": false, "formation_energy_ev_per_atom": -3.07, "r2scan_gap_ev": 2.676, "hse06_gap_ev": 4.108, "relaxation": {"converged": true, "steps": 6, "energy_change_ev": -0.144, "largest_force_left_ev_per_angstrom": 0.05}, "structure_from_the_learned_potential": {"cubic_cell_side_angstrom": 10.361, "positions_angstrom": {"Al": [[7.705, 1.727, 7.637], [10.162, 2.313, 5.882], [7.141, 4.138, 6.596], [9.318, 7.119, 4.95], [1.887, 0.495, 7.274], [4.104, 0.684, 9.589], [7.66, 6.11, 9.541], [2.751, 3.509, 4.332]], "O": [[3.105, 0.385, 0.628], [10.118, 1.689, 1.149], [4.891, 6.531, 3.615], [8.812, 0.513, 8.508], [7.182, 0.583, 6.383], [6.727, 1.536, 3.783], [3.485, 8.524, 2.093], [1.86, 3.28, 2.507], [0.577, 1.558, 7.194], [1.979, 7.074, 6.677], [3.651, 2.19, 5.312], [8.047, 7.658, 8.43], [7.682, 9.611, 4.18], [7.638, 2.271, 9.561], [8.8, 7.09, 3.223], [5.233, 0.159, 2.092], [3.233, 1.238, 8.156], [6.904, 5.119, 2.816], [4.133, 4.717, 8.645], [3.39, 7.804, 8.736], [0.917, 4.882, 7.68], [1.868, 6.125, 2.56], [8.614, 3.04, 6.593], [0.083, 5.878, 5.347], [5.054, 10.27, 4.895], [7.676, 0.321, 1.465], [9.847, 8.755, 5.439], [6.352, 2.577, 1.468], [7.796, 7.054, 5.749], [0.734, 7.113, 8.999], [5.142, 9.656, 9.262], [1.171, 4.846, 10.354], [10.014, 9.727, 2.932], [4.275, 4.095, 3.484], [6.204, 4.645, 5.255], [1.004, 2.784, 4.654], [2.571, 10.182, 5.822], [9.496, 4.809, 2.118], [7.042, 5.538, 7.725], [9.602, 1.082, 4.685], [6.304, 4.589, 10.138], [2.56, 4.717, 5.626], [9.436, 9.402, 0.109], [4.066, 5.773, 0.835], [5.667, 6.906, 9.559], [2.909, 0.525, 3.308], [4.975, 2.241, 9.647], [6.209, 2.863, 7.409], [1.298, 9.336, 8.069], [9.168, 5.264, 9.337], [7.936, 6.742, 0.908], [5.7, 7.904, 7.249]], "Sc": [[9.569, 9.051, 8.516], [4.231, 3.003, 7.592], [0.707, 1.541, 2.981], [8.614, 8.763, 1.822]], "Si": [[4.978, 8.175, 8.692], [9.323, 9.882, 4.414], [6.314, 2.918, 10.249], [6.632, 0.335, 4.915], [1.38, 5.59, 6.256], [7.116, 7.094, 7.158], [6.48, 1.167, 2.226], [0.357, 5.462, 9.093], [3.66, 10.134, 1.995], [1.927, 7.824, 8.087], [3.577, 0.614, 4.88], [8.239, 5.839, 2.276], [5.573, 5.017, 3.828], [4.865, 5.453, 9.849]], "Ti": [[3.592, 6.71, 2.352], [8.932, 0.92, 0.085], [0.981, 4.712, 1.807]]}}, "structure_relaxed_by_dft": {"cubic_cell_side_angstrom": 10.361, "positions_angstrom": {"Al": [[7.718, 1.712, 7.647], [10.169, 2.327, 5.899], [7.135, 4.114, 6.587], [9.303, 7.117, 4.943], [1.881, 0.504, 7.277], [4.098, 0.664, 9.603], [7.694, 6.09, 9.52], [2.767, 3.52, 4.306]], "O": [[3.086, 0.359, 0.632], [10.066, 1.693, 1.148], [4.906, 6.497, 3.592], [8.833, 0.491, 8.514], [7.181, 0.578, 6.388], [6.741, 1.546, 3.812], [3.51, 8.545, 2.129], [1.844, 3.266, 2.484], [0.636, 1.637, 7.203], [1.947, 7.102, 6.638], [3.617, 2.207, 5.342], [8.052, 7.645, 8.431], [7.672, 9.611, 4.189], [7.64, 2.269, 9.557], [8.78, 7.093, 3.209], [5.21, 0.22, 2.109], [3.262, 1.202, 8.154], [6.927, 5.084, 2.794], [4.116, 4.71, 8.651], [3.38, 7.836, 8.69], [0.934, 4.891, 7.645], [1.911, 6.077, 2.598], [8.605, 3.013, 6.603], [0.045, 5.854, 5.334], [5.039, 10.294, 4.912], [7.648, 0.313, 1.481], [9.831, 8.741, 5.444], [6.389, 2.589, 1.472], [7.777, 7.05, 5.742], [0.72, 7.12, 8.965], [5.156, 9.64, 9.28], [1.228, 4.88, 10.334], [9.971, 9.703, 2.939], [4.316, 4.043, 3.466], [6.225, 4.653, 5.242], [0.992, 2.786, 4.638], [2.541, 10.193, 5.816], [9.541, 4.847, 2.09], [7.059, 5.53, 7.726], [9.648, 1.058, 4.707], [6.295, 4.575, 10.129], [2.544, 4.769, 5.539], [9.422, 9.412, 0.158], [4.079, 5.774, 0.854], [5.643, 6.9, 9.55], [2.892, 0.549, 3.321], [4.976, 2.227, 9.674], [6.195, 2.844, 7.407], [1.261, 9.35, 8.06], [9.199, 5.247, 9.32], [7.939, 6.732, 0.888], [5.711, 7.914, 7.244]], "Sc": [[9.569, 9.037, 8.578], [4.226, 2.977, 7.618], [0.708, 1.568, 3.03], [8.581, 8.773, 1.859]], "Si": [[4.97, 8.175, 8.674], [9.314, 9.869, 4.433], [6.319, 2.915, 10.256], [6.621, 0.329, 4.928], [1.375, 5.615, 6.219], [7.118, 7.087, 7.156], [6.48, 1.193, 2.26], [0.39, 5.456, 9.07], [3.646, 10.155, 2.018], [1.903, 7.844, 8.05], [3.562, 0.632, 4.906], [8.255, 5.833, 2.256], [5.585, 4.983, 3.806], [4.859, 5.449, 9.85]], "Ti": [[3.614, 6.726, 2.357], [8.9, 0.923, 0.116], [1.017, 4.726, 1.78]]}}, "run_times": ["a learned potential's quench at 7 K/ps in LAMMPS, 4 melts to a run, 4 runs (399 atoms): 4,078 to 4,171 s each on 4 vCPUs (AMD EPYC).", "a learned potential's quench of 6 small cells in LAMMPS (81 atoms): 229 s on 4 vCPUs (AMD EPYC).", "r²SCAN relaxation, 6 runs (78 to 81 atoms): 36 to 77 s each on 16 vCPUs (AMD EPYC).", "r²SCAN single point, 6 runs (78 to 81 atoms): 7 to 11 s each on 16 vCPUs (AMD EPYC).", "HSE06 single point, 6 runs (78 to 81 atoms): 12 to 21 s each on 16 vCPUs (AMD EPYC)."]}